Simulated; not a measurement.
{"material": "P-3m1 Sb₂Te(0001) on Pmc2₁ AlGaN₂(100) [wurtzite (11-20)]", "family": "metals on semiconductors and insulators", "design": {"substrate": "AlGaN2", "film": "Sb2Te", "fit": 1}, "method": "One abrupt interface between two stoichiometric slabs in vacuum, at 0 K, with the film strained to the substrate. Indices are on the axes of each space group's standard setting. Each crystal was relaxed beforehand in r²SCAN+rVV10 in VASP. The learned potential PET-MAD ranked its faces and endings, and with D3 chose the arrangement, and but for magnetic metals and some other magnets set the film's thinning and inner displacements and each slab's far face, which DFT holds as they are. r²SCAN+rVV10 in our DFT code (PAW, 480 eV, dipole correction) relaxed up to 6 Å on each side of the interface, and the same atoms of each slab alone, for up to three pairs of endings. The values are those of the pair with the highest work of separation less the cost of its two cuts, which is the potential's less what the bare slabs gain in DFT. Band edges are those of the unstrained bulk crystals in HSE06, plus any spin–orbit shift from r²SCAN in VASP, lined up by the atoms' potentials in each slab's middle, and followed to the interface along any field there.", "check_against_measurements": {"summary": "The barriers were compared with published measurements on 249 pairs, whatever face was measured and with a pair's two barriers related by its measured gap, and were 0.45 eV off for electrons and 0.53 for holes (root mean square), with the largest misses on wide gaps. Their differences between two substrates under one metal beat predicting none, though for electrons only narrowly without the gaps of over 5 eV, but those between two metals on one substrate didn't: they were 0.44 eV off against 0.38, though 70% of those measured at 0.2 eV or more had the right sign. The works were compared with those of 62 pairs, mostly from liquid drops on ceramics or glass and then raised by 28% (the median by which the solid metals' calculated surface energies exceed their liquids' measured surface tensions), and were 0.76 J/m² too high on average, most of all on nitrides, SiC and diamond, and their differences were worse than predicting none (1.04 against 0.54 J/m²). The dipole is unchecked. Where two metals' barriers were calculated to differ by 0.65 eV or more, the measured difference was typically a third of that, so a ranking of metals is the calculation's, and may not hold in real contacts. The 25 electron barriers that were calculated at 0.6 eV or less, with 1.5 eV or more for holes, were 0.5 eV too low on average. About a fifth of the library was added after this comparison: most of its magnets, ordered alloys and semimetals, every crystal of over 24 atoms, and those with Pr, Nd or a noble gas. Eleven electron barriers with those metals, seven of them Cr's, were then 0.77 eV off, or 0.43 without Cr on BN, which was 2.2 eV too low. Three more were stopped unfinished.", "properties": {"electron barrier": {"bar": "missed, with an error in a change of substrate of 0.63 eV, against a bar of 0.40 and 1.31 for predicting no change", "least_change_taken_as_resolved": "0.65 eV"}, "hole barrier": {"bar": "missed, with an error in a change of substrate of 0.80 eV, against a bar of 0.40 and 1.71 for predicting no change", "least_change_taken_as_resolved": "0.8 eV"}}, "failed": {"a barrier's change between two metals on one substrate": "an error of 0.44 eV, against a bar of 0.40 and 0.38 for predicting no change", "work of separation": "an error in a change of 1.04 J/m², against a bar of 0.45 and 0.54 for predicting no change"}}, "known_limit": "Against measurements of liquid metals on crystals with a gap, this method's works of separation did worse than predicting no change. They are those of ideal, clean faces, and can be many times the measured ones, above all on diamond, SiC and nitrides.", "warnings": ["Under this face, AlGaN₂'s ordered cell has planes with unlike shares of Ga and Al, where a random alloy's are alike. So its bare levels and the values belong to this ordering and ending, and needn't be the alloy's.", "AlGaN₂ is a small ordered cell, which stands for a crystal whose mixed atoms are usually disordered. Its gap and band edges may differ from a random one's by a few tenths of an eV.", "Nothing tests how far the two crystals would react in time, or whether this interface could be grown. Other faces, endings or oxygen contents can give very different values."], "caution": "Some of these results are doubtful; see the notes after them.", "substrate": {"formula": "AlGaN2", "space_group": "Pmc2_1", "lattice_lengths_A": [3.141, 5.435, 5.088], "face": "(100)", "cells_in_the_ending": 1, "outer_planes_before_relaxing": "Al₂N₂, Ga₂N₂ at 1.6 Å", "on_the_relaxed_bare_face": "each element's outermost atom lies at a depth of 0.0 Å for N, 0.2 Å for Al and 1.5 Å for Ga", "hse06_gap_eV": 4.39, "r2scan_rvv10_gap_without_spin_orbit_coupling_eV": 3.55, "spin_orbit_coupling_included": true, "bare_ionisation_energy_eV": 6.69, "bare_electron_affinity_eV": 2.3}, "film": {"formula": "Sb2Te", "space_group": "P-3m1", "lattice_lengths_A": [4.316, 4.316, 17.768], "face": "(0001)", "cells_in_the_ending": 1, "outer_planes_before_relaxing": "Sb, Sb at 1.5 Å", "on_the_relaxed_bare_face": "each element's outermost atom lies at a depth of 0.0 Å for Sb and 8.1 Å for Te", "note": "The lattice lengths are the unstrained crystal's, and the bare levels the strained film's.", "bare_work_function_eV": 4.35}, "fit": "7 cells of Sb₂Te(0001) on 4 of AlGaN₂(100), with [1-540] along [010], in 110.6 Å² and 255 atoms; the film is strained by +2.9% and −4.8% in the plane and +1.9% along its normal", "values": {"electron_barrier_eV": 2.23, "hole_barrier_eV": 2.16, "work_of_separation_J_per_m2": 0.58, "shortest_distance_across_A": 2.37, "interface_dipole_eV": -0.18}, "standard_errors": {"electron_barrier_eV": 0.04, "hole_barrier_eV": 0.04, "interface_dipole_eV": 0.1, "shortest_distance_across_A": 0.04}, "definitions": {"electron_barrier_eV": "The substrate's conduction edge less the Fermi level.", "hole_barrier_eV": "The Fermi level less the substrate's valence edge.", "work_of_separation_J_per_m2": "The energy to part the interface into two relaxed slabs, with the film still strained.", "shortest_distance_across_A": "The shortest distance between an atom of the substrate and one of the film.", "interface_dipole_eV": "How far joining raises the film's levels against the substrate's, from where a common vacuum level puts them.", "standard_errors": "Rough allowances for tied endings, a field in a slab, charge in r²SCAN's bands or a semimetal's gap on the k-mesh. They aren't statistical, and leave out the method's own error."}, "search": ["the learned potential PET-MAD, with D3's dispersion, relaxed 64 placings of 4 pairs of endings, and has a work of separation of 0.64 J/m² for this one", "AlGaN₂ ends, before relaxing and in one cell of its face, in Al₂N₂, Ga₂N₂ at 1.6 Å", "Sb₂Te ends, before relaxing and in one cell of its face, in Sb, Sb at 1.5 Å", "AlGaN₂'s indices are on its ordered cell's axes, and its (100) is the (11-20) face of its parent wurtzite"], "other_endings": ["in the same DFT with AlGaN₂ ending in Ga₂N₂, Al₂N₂ at 1.6 Å, which ranks 0.00 J/m² behind: electron barrier 2.15 eV, hole barrier 2.24 eV, dipole −0.39 eV and work of separation 0.58 J/m², with a bare ionisation energy of 6.97 eV for AlGaN₂ and Sb–N nearest across (its joined cell's furthest atom, of Sb, moved 0.84 Å)", "in the same DFT with Sb₂Te ending in Te, Sb at 1.7 Å, which ranks 0.08 J/m² behind: electron barrier 2.73 eV, hole barrier 1.66 eV, dipole −0.57 eV and work of separation 0.49 J/m², with a bare work function of 4.45 eV for Sb₂Te and Te–Al nearest across (its joined cell's furthest atom, of Te, moved 0.40 Å)", "another pair of endings ties with the first, in this ranking or in the potential's alone, so its values could have come first"], "bonding": "shortest distance across 2.37 Å (Sb–N, the film's atom first); contacts within 1.17 times their covalent radii and 0.7 Å of both atoms' shortest: Sb–N 0.9 per nm² at 2.37 Å, Sb–Al 6.3 per nm² at 2.81–3.01 Å", "structure": {"cell_A": [[0.0, 10.87, 0.0], [-10.175, -5.435, 0.0], [0.0, 0.0, 48.0]], "symbols": "Ga Ga N N Al Al N N Ga Ga N N Al Al N N Ga Ga N N Al Al N N Ga Ga N N Al Al N N Ga Ga N N Al Al N N Ga Ga N N Al Al N N Ga Ga N N Al Al N N Ga Ga N N Al Al N N Ga Ga N N Al Al N N Ga Ga N N Al Al N N Ga Ga N N Al Al N N Ga Ga N N Al Al N N Ga Ga N N Al Al N N Ga Ga N N Al Al N N Ga Ga N N Al Al N N Ga Ga N N Al Al N N Ga Ga N N Al Al N N Ga Ga N N Al Al N N Ga Ga N N Al Al N N Ga Ga N N Al Al N N Ga Ga N N Al Al N N Ga Ga N N Al Al N N Ga Ga N N Al Al N N Ga Ga N N Al Al N N Te Sb Te Sb Te Sb Sb Sb Sb Te Sb Te Sb Te Sb Sb Sb Sb Te Sb Te Sb Te Sb Sb Sb Sb Te Sb Te Sb Te Sb Sb Sb Sb Te Sb Te Sb Te Sb Sb Sb Sb Te Sb Te Sb Te Sb Sb Sb Sb Te Sb Te Sb Te Sb Sb Sb Sb", "substrate_atoms": 192, "positions_from_the_learned_potential_A": [[-0.12, 4.7, 6.7], [-2.66, 0.74, 6.7], [-1.93, 4.48, 6.52], [-4.47, 0.95, 6.52], [-2.54, 3.6, 8.03], [-10.17, -3.6, 8.03], [-4.43, 3.59, 8.06], [-1.88, 1.85, 8.05], [-0.0, 4.53, 9.66], [-2.55, 0.91, 9.66], [-1.97, 4.48, 9.63], [-4.51, 0.95, 9.63], [-2.55, 3.62, 11.21], [-0.0, 1.82, 11.21], [-4.44, 3.58, 11.21], [-1.89, 1.85, 11.21], [-0.0, 4.52, 12.77], [-2.55, 0.92, 12.77], [-1.96, 4.49, 12.77], [-4.51, 0.94, 12.77], [-2.54, 3.62, 14.35], [-0.0, 1.82, 14.35], [-4.43, 3.58, 14.35], [-1.89, 1.85, 14.35], [-0.0, 4.52, 15.92], [-2.55, 0.92, 15.92], [-1.96, 4.49, 15.92], [-4.51, 0.94, 15.92], [-2.54, 3.62, 17.49], [-0.0, 1.82, 17.49], [-4.43, 3.58, 17.49], [-1.89, 1.85, 17.49], [-0.0, 4.52, 19.05], [-2.54, 0.91, 19.05], [-1.96, 4.49, 19.06], [-4.5, 0.94, 19.05], [-2.54, 3.63, 20.63], [-10.16, -3.6, 20.6], [-4.43, 3.59, 20.65], [-1.88, 1.86, 20.63], [-0.0, 4.53, 22.24], [-2.53, 0.89, 22.16], [-1.97, 4.48, 22.24], [-4.47, 0.93, 22.16], [-2.53, 3.52, 23.72], [-10.16, -3.54, 23.64], [-4.38, 3.51, 23.82], [-1.84, 1.78, 23.8], [-0.12, 10.13, 6.7], [-2.66, 6.17, 6.7], [-1.93, -0.95, 6.52], [-4.47, 6.38, 6.52], [-2.54, 9.03, 8.03], [-10.17, 1.84, 8.03], [-4.43, -1.85, 8.06], [-1.88, 7.28, 8.05], [-0.0, 9.96, 9.66], [-2.55, 6.34, 9.66], [-1.97, -0.95, 9.63], [-4.51, 6.39, 9.63], [-2.55, 9.05, 11.21], [-0.0, 7.25, 11.21], [-4.44, -1.85, 11.21], [-1.89, 7.29, 11.21], [-0.0, 9.95, 12.77], [-2.55, 6.35, 12.77], [-1.96, -0.94, 12.77], [-4.51, 6.38, 12.77], [-2.54, 9.05, 14.35], [-0.0, 7.25, 14.35], [-4.43, -1.85, 14.35], [-1.89, 7.29, 14.35], [-0.0, 9.95, 15.92], [-2.55, 6.35, 15.92], [-1.96, -0.94, 15.92], [-4.51, 6.38, 15.92], [-2.54, 9.05, 17.49], [-0.0, 7.25, 17.49], [-4.43, -1.85, 17.49], [-1.89, 7.29, 17.49], [-10.17, 4.52, 19.04], [-2.54, 6.35, 19.05], [-1.96, -0.94, 19.05], [-4.5, 6.37, 19.06], [-2.55, 9.04, 20.6], [-0.01, 7.25, 20.6], [-4.44, -1.85, 20.62], [-1.9, 7.27, 20.64], [-10.16, 4.54, 22.19], [-2.55, 6.36, 22.26], [-1.94, -0.92, 22.16], [-4.5, 6.36, 22.22], [-2.66, 8.98, 23.59], [-0.11, 7.44, 23.58], [-4.45, -1.8, 23.72], [-1.9, 7.34, 23.76], [-5.21, -0.74, 6.7], [-7.75, 6.17, 6.7], [-7.02, -0.95, 6.52], [-9.56, -4.49, 6.52], [-7.63, -1.84, 8.03], [-5.08, 7.27, 8.03], [-9.52, -1.85, 8.06], [-6.97, -3.59, 8.05], [-5.09, -0.91, 9.66], [-7.63, 6.34, 9.66], [-7.05, -0.95, 9.63], [-9.6, -4.48, 9.63], [-7.63, -1.82, 11.21], [-5.09, 7.25, 11.21], [-9.53, -1.85, 11.21], [-6.98, -3.58, 11.21], [-5.09, -0.92, 12.77], [-7.63, 6.35, 12.77], [-7.05, -0.94, 12.77], [-9.6, -4.49, 12.77], [-7.63, -1.82, 14.35], [-5.09, 7.25, 14.35], [-9.52, -1.85, 14.35], [-6.98, -3.58, 14.35], [-5.09, -0.92, 15.92], [-7.63, 6.35, 15.92], [-7.05, -0.94, 15.92], [-9.6, -4.49, 15.92], [-7.63, -1.82, 17.49], [-5.09, 7.25, 17.49], [-9.52, -1.85, 17.49], [-6.98, -3.58, 17.49], [-5.09, -0.92, 19.04], [-7.63, 6.35, 19.05], [-7.05, -0.94, 19.05], [-9.59, -4.49, 19.05], [-7.64, -1.82, 20.6], [-5.09, 7.25, 20.62], [-9.53, -1.83, 20.63], [-6.98, -3.59, 20.63], [-5.11, -0.91, 22.19], [-7.61, 6.35, 22.23], [-7.06, -0.92, 22.17], [-9.57, -4.5, 22.17], [-7.71, -1.9, 23.62], [-5.17, 7.4, 23.63], [-9.53, -1.86, 23.76], [-6.97, -3.56, 23.76], [-5.21, 4.7, 6.7], [-7.75, 0.74, 6.7], [-7.02, 4.48, 6.52], [-9.56, 0.95, 6.52], [-7.63, 3.6, 8.03], [-5.08, 1.84, 8.03], [-9.52, 3.59, 8.06], [-6.97, 1.85, 8.05], [-5.09, 4.53, 9.66], [-7.63, 0.91, 9.66], [-7.05, 4.48, 9.63], [-9.6, 0.95, 9.63], [-7.63, 3.62, 11.21], [-5.09, 1.82, 11.21], [-9.53, 3.58, 11.21], [-6.98, 1.85, 11.21], [-5.09, 4.52, 12.77], [-7.63, 0.92, 12.77], [-7.05, 4.49, 12.77], [-9.6, 0.94, 12.77], [-7.63, 3.62, 14.35], [-5.09, 1.82, 14.35], [-9.52, 3.58, 14.35], [-6.98, 1.85, 14.35], [-5.09, 4.52, 15.92], [-7.63, 0.92, 15.92], [-7.05, 4.49, 15.92], [-9.6, 0.94, 15.92], [-7.63, 3.62, 17.49], [-5.09, 1.82, 17.49], [-9.52, 3.58, 17.49], [-6.98, 1.85, 17.49], [-5.08, 4.52, 19.06], [-7.64, 0.91, 19.05], [-7.04, 4.49, 19.05], [-9.59, 0.94, 19.05], [-7.63, 3.62, 20.6], [-5.09, 1.82, 20.59], [-9.52, 3.58, 20.61], [-6.98, 1.85, 20.63], [-5.07, 4.53, 22.24], [-7.66, 0.9, 22.21], [-7.01, 4.5, 22.2], [-9.61, 0.94, 22.21], [-7.71, 3.48, 23.58], [-5.18, 1.87, 23.54], [-9.49, 3.63, 23.71], [-6.96, 1.84, 23.74], [-7.54, 1.44, 41.48], [-5.15, 0.72, 39.79], [-5.69, 3.12, 37.79], [-7.69, 1.67, 35.84], [-5.28, 0.93, 34.13], [-5.72, 3.18, 31.5], [-7.69, 1.69, 29.97], [-5.02, 1.16, 26.93], [-5.67, 3.78, 25.79], [-4.64, -1.67, 41.48], [-2.25, 8.49, 39.79], [-2.78, 0.01, 37.79], [-4.79, -1.43, 35.84], [-2.38, 8.7, 34.13], [-2.81, 0.07, 31.5], [-4.77, -1.42, 29.97], [-2.42, 8.87, 27.7], [-2.48, 0.43, 25.48], [-9.0, -2.45, 41.48], [-6.61, -3.16, 39.79], [-7.14, -0.76, 37.79], [-9.15, -2.21, 35.84], [-6.74, -2.95, 34.13], [-7.17, -0.7, 31.5], [-9.14, -2.21, 29.97], [-6.76, -2.78, 27.59], [-7.22, -0.42, 25.96], [-1.73, 6.09, 41.48], [-9.51, -0.06, 39.79], [-10.05, 2.34, 37.79], [-1.88, 6.33, 35.84], [-9.65, 0.15, 34.13], [-10.08, 2.4, 31.5], [-1.88, 6.38, 29.94], [-9.53, 0.17, 27.71], [-0.03, 7.99, 26.35], [-6.09, 5.32, 41.48], [-3.7, 4.6, 39.79], [-4.23, 7.0, 37.79], [-6.24, 5.56, 35.84], [-3.83, 4.81, 34.13], [-4.26, 7.06, 31.5], [-6.24, 5.57, 29.98], [-3.82, 4.88, 27.75], [-4.31, 7.25, 26.28], [-0.27, 9.98, 41.48], [-8.06, 3.83, 39.79], [-8.6, 6.22, 37.79], [-0.43, 10.21, 35.84], [-8.19, 4.04, 34.13], [-8.62, -4.59, 31.5], [-0.36, 10.22, 29.94], [-8.24, 4.13, 27.65], [-8.71, -4.38, 26.03], [-3.18, 2.21, 41.48], [-0.79, 1.5, 39.79], [-1.33, 3.9, 37.79], [-3.33, 2.45, 35.84], [-0.92, 1.71, 34.13], [-1.36, 3.95, 31.5], [-3.31, 2.44, 29.97], [-0.93, 1.77, 27.54], [-1.46, 4.26, 26.2]], "relaxed_positions_A": [[-0.12, 4.7, 6.7], [-2.66, 0.74, 6.7], [-1.93, 4.48, 6.52], [-4.47, 0.95, 6.52], [-2.54, 3.6, 8.03], [-10.17, -3.6, 8.03], [-4.43, 3.59, 8.06], [-1.88, 1.85, 8.05], [-0.0, 4.53, 9.66], [-2.55, 0.91, 9.66], [-1.97, 4.48, 9.63], [-4.51, 0.95, 9.63], [-2.55, 3.62, 11.21], [-0.0, 1.82, 11.21], [-4.44, 3.58, 11.21], [-1.89, 1.85, 11.21], [-0.0, 4.52, 12.77], [-2.55, 0.92, 12.77], [-1.96, 4.49, 12.77], [-4.51, 0.94, 12.77], [-2.54, 3.62, 14.35], [-0.0, 1.82, 14.35], [-4.43, 3.58, 14.35], [-1.89, 1.85, 14.35], [-0.0, 4.52, 15.92], [-2.55, 0.92, 15.92], [-1.96, 4.49, 15.92], [-4.51, 0.94, 15.92], [-2.54, 3.62, 17.49], [-0.0, 1.82, 17.49], [-4.43, 3.58, 17.49], [-1.89, 1.85, 17.49], [-0.0, 4.52, 19.06], [-2.54, 0.92, 19.06], [-1.96, 4.49, 19.06], [-4.5, 0.94, 19.05], [-2.54, 3.63, 20.64], [-10.16, -3.6, 20.62], [-4.43, 3.59, 20.65], [-1.88, 1.86, 20.63], [0.0, 4.53, 22.26], [-2.52, 0.9, 22.18], [-1.96, 4.48, 22.24], [-4.47, 0.93, 22.15], [-2.53, 3.51, 23.73], [-10.16, -3.55, 23.67], [-4.37, 3.52, 23.81], [-1.84, 1.78, 23.81], [-0.12, 10.13, 6.7], [-2.66, 6.17, 6.7], [-1.93, -0.95, 6.52], [-4.47, 6.38, 6.52], [-2.54, 9.03, 8.03], [-10.17, 1.84, 8.03], [-4.43, -1.85, 8.06], [-1.88, 7.28, 8.05], [-0.0, 9.96, 9.66], [-2.55, 6.34, 9.66], [-1.97, -0.95, 9.63], [-4.51, 6.39, 9.63], [-2.55, 9.05, 11.21], [-0.0, 7.25, 11.21], [-4.44, -1.85, 11.21], [-1.89, 7.29, 11.21], [-0.0, 9.95, 12.77], [-2.55, 6.35, 12.77], [-1.96, -0.94, 12.77], [-4.51, 6.38, 12.77], [-2.54, 9.05, 14.35], [-0.0, 7.25, 14.35], [-4.43, -1.85, 14.35], [-1.89, 7.29, 14.35], [-0.0, 9.95, 15.92], [-2.55, 6.35, 15.92], [-1.96, -0.94, 15.92], [-4.51, 6.38, 15.92], [-2.54, 9.05, 17.49], [-0.0, 7.25, 17.49], [-4.43, -1.85, 17.49], [-1.89, 7.29, 17.49], [-10.17, 4.52, 19.05], [-2.55, 6.35, 19.06], [-1.96, -0.94, 19.05], [-4.5, 6.37, 19.06], [-2.55, 9.04, 20.61], [-0.01, 7.25, 20.63], [-4.44, -1.85, 20.62], [-1.9, 7.27, 20.64], [-10.16, 4.54, 22.21], [-2.54, 6.36, 22.27], [-1.94, -0.93, 22.16], [-4.5, 6.37, 22.23], [-2.64, 8.99, 23.61], [-0.09, 7.44, 23.64], [-4.44, -1.8, 23.73], [-1.89, 7.35, 23.76], [-5.21, -0.74, 6.7], [-7.75, 6.17, 6.7], [-7.02, -0.95, 6.52], [-9.56, -4.49, 6.52], [-7.63, -1.84, 8.03], [-5.08, 7.27, 8.03], [-9.52, -1.85, 8.06], [-6.97, -3.59, 8.05], [-5.09, -0.91, 9.66], [-7.63, 6.34, 9.66], [-7.05, -0.95, 9.63], [-9.6, -4.48, 9.63], [-7.63, -1.82, 11.21], [-5.09, 7.25, 11.21], [-9.53, -1.85, 11.21], [-6.98, -3.58, 11.21], [-5.09, -0.92, 12.77], [-7.63, 6.35, 12.77], [-7.05, -0.94, 12.77], [-9.6, -4.49, 12.77], [-7.63, -1.82, 14.35], [-5.09, 7.25, 14.35], [-9.52, -1.85, 14.35], [-6.98, -3.58, 14.35], [-5.09, -0.92, 15.92], [-7.63, 6.35, 15.92], [-7.05, -0.94, 15.92], [-9.6, -4.49, 15.92], [-7.63, -1.82, 17.49], [-5.09, 7.25, 17.49], [-9.52, -1.85, 17.49], [-6.98, -3.58, 17.49], [-5.09, -0.92, 19.05], [-7.63, 6.35, 19.06], [-7.05, -0.94, 19.05], [-9.59, -4.49, 19.05], [-7.64, -1.82, 20.61], [-5.09, 7.25, 20.63], [-9.53, -1.83, 20.63], [-6.98, -3.59, 20.63], [-5.11, -0.91, 22.21], [-7.61, 6.36, 22.25], [-7.06, -0.93, 22.18], [-9.57, -4.49, 22.18], [-7.7, -1.9, 23.65], [-5.16, 7.4, 23.67], [-9.51, -1.86, 23.77], [-6.96, -3.55, 23.75], [-5.21, 4.7, 6.7], [-7.75, 0.74, 6.7], [-7.02, 4.48, 6.52], [-9.56, 0.95, 6.52], [-7.63, 3.6, 8.03], [-5.08, 1.84, 8.03], [-9.52, 3.59, 8.06], [-6.97, 1.85, 8.05], [-5.09, 4.53, 9.66], [-7.63, 0.91, 9.66], [-7.05, 4.48, 9.63], [-9.6, 0.95, 9.63], [-7.63, 3.62, 11.21], [-5.09, 1.82, 11.21], [-9.53, 3.58, 11.21], [-6.98, 1.85, 11.21], [-5.09, 4.52, 12.77], [-7.63, 0.92, 12.77], [-7.05, 4.49, 12.77], [-9.6, 0.94, 12.77], [-7.63, 3.62, 14.35], [-5.09, 1.82, 14.35], [-9.52, 3.58, 14.35], [-6.98, 1.85, 14.35], [-5.09, 4.52, 15.92], [-7.63, 0.92, 15.92], [-7.05, 4.49, 15.92], [-9.6, 0.94, 15.92], [-7.63, 3.62, 17.49], [-5.09, 1.82, 17.49], [-9.52, 3.58, 17.49], [-6.98, 1.85, 17.49], [-5.08, 4.52, 19.06], [-7.64, 0.92, 19.05], [-7.04, 4.5, 19.05], [-9.59, 0.94, 19.06], [-7.62, 3.62, 20.61], [-5.09, 1.82, 20.59], [-9.52, 3.59, 20.62], [-6.98, 1.85, 20.62], [-5.06, 4.53, 22.25], [-7.66, 0.9, 22.22], [-7.01, 4.51, 22.2], [-9.61, 0.95, 22.23], [-7.69, 3.49, 23.6], [-5.16, 1.89, 23.54], [-9.47, 3.63, 23.72], [-6.95, 1.84, 23.73], [-7.55, 1.36, 41.6], [-5.17, 0.64, 39.91], [-5.7, 3.04, 37.91], [-7.71, 1.6, 35.97], [-5.3, 0.85, 34.25], [-5.73, 3.1, 31.62], [-7.71, 1.61, 30.08], [-5.09, 1.13, 27.05], [-5.75, 3.73, 25.9], [-4.65, -1.75, 41.6], [-2.26, 8.41, 39.91], [-2.79, -0.06, 37.91], [-4.8, -1.51, 35.97], [-2.39, 8.62, 34.25], [-2.82, -0.0, 31.62], [-4.77, -1.5, 30.08], [-2.48, 8.9, 27.74], [-2.56, 0.35, 25.56], [-9.01, -2.52, 41.6], [-6.62, -3.24, 39.91], [-7.15, -0.84, 37.91], [-9.16, -2.29, 35.97], [-6.75, -3.03, 34.25], [-7.18, -0.78, 31.62], [-9.14, -2.29, 30.11], [-6.8, -2.88, 27.66], [-7.22, -0.5, 26.05], [-1.74, 6.02, 41.6], [-9.53, -0.13, 39.91], [-10.06, 2.27, 37.91], [-1.89, 6.26, 35.97], [-9.66, 0.08, 34.25], [-10.09, 2.33, 31.62], [-1.88, 6.27, 30.07], [-9.54, 0.12, 27.79], [-0.03, 7.94, 26.45], [-6.1, 5.24, 41.6], [-3.71, 4.53, 39.91], [-4.25, 6.92, 37.91], [-6.25, 5.48, 35.97], [-3.84, 4.74, 34.25], [-4.27, 6.98, 31.62], [-6.25, 5.49, 30.11], [-3.84, 4.82, 27.8], [-4.33, 7.2, 26.35], [-0.29, 9.9, 41.6], [-8.07, 3.75, 39.91], [-8.61, 6.15, 37.91], [-0.44, 10.14, 35.97], [-8.2, 3.96, 34.25], [-8.64, -4.66, 31.62], [-0.4, 10.14, 30.07], [-8.23, 4.07, 27.76], [-8.75, -4.45, 26.1], [-3.19, 2.14, 41.6], [-0.8, 1.42, 39.91], [-1.34, 3.82, 37.91], [-3.34, 2.37, 35.97], [-0.94, 1.63, 34.25], [-1.37, 3.88, 31.62], [-3.33, 2.36, 30.1], [-0.99, 1.72, 27.56], [-1.47, 4.22, 26.24]], "largest_force_eV_per_A": 0.063}, "notes_on_the_results": {"warnings": ["Sb₂Te has few states at its Fermi level, which its faces, strain or doping can therefore move, and it's calculated without spin–orbit coupling."]}, "run_times": ["structure search with the learned potential PET-MAD and D3 (255 atoms): 994 s on 16 vCPUs (AMD EPYC).", "r²SCAN+rVV10 potentials and edges of a bulk crystal in our DFT code (8 atoms): 5 s on 16 vCPUs (AMD EPYC).", "HSE06 band edges of a bulk crystal in our DFT code (8 atoms): 7 s on 16 vCPUs (AMD EPYC).", "r²SCAN+rVV10 relaxation of a slab in our DFT code, 7 runs (63 to 255 atoms): 48 to 985 s each on 16 vCPUs (AMD EPYC, Intel Xeon).", "r²SCAN+rVV10 single point of a slab in our DFT code, 5 runs (192 to 255 atoms): 260 to 1,008 s each on 60 vCPUs (AMD EPYC).", "r²SCAN+rVV10 single point of a slab in our DFT code, 2 runs (63 atoms): 107 to 187 s each on 16 vCPUs (AMD EPYC, Intel Xeon)."]}